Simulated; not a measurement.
{"series": "Pd clusters on bare CoSi₂(111), ending in a Si–Co–Si trilayer", "what_changes": "the number of atoms", "about": "These values are gathered from the members' own records, and the series may have further members that aren't given here. A pair of members is compared in the methods that have both. The methods disagree on it if two put it in opposite orders, each by more than any stated margin, and it's otherwise too close to tell if one is within that margin. Signs are counted likewise. A percentage is null where the mean size is within the margin. Agreement between methods doesn't show that they're right.", "quantities": [{"quantity": "energy per atom over the bulk metal, in eV", "methods_and_checks": ["Slab DFT in our DFT code, on the lowest flat and heaped clusters that a search with learned potentials and DFT found. Each semilocal method relaxed those, and any hybrid's or VASP's values are single points. A positive binding is a gain. One that breaks or much stretches a bond of the slab counts as reacted, and is used only where no other was found, or where most clusters react. A cluster is heaped if an atom sits on top of others, or stands over 1.2 Å above one and clearly further from the slab, so an upright one counts. Any other is called flat, and can be tilted, puckered or even three-dimensional. Either may be a saddle. This method missed our own marks against measurements. In r²SCAN+rVV10, dimers' binding on metals had a median error of 47% (0.09 eV; always guessing the measured median gives 34%), too strong in 6 of 14, with the right sign in 10 of 11 changes over 0.1 eV. Lone atoms' binding, nearly all on metals, had a median error of 26% (0.53 eV; always guessing the measured median gives 15%), too strong in 21 of 26, with the right sign in 48 of 62 changes over 0.1 eV. Whether the flat cluster of six is the lower gave the observed wetting in 50 of 59 pairs, and wrongly said 'wets' in 9 and 'does not wet' in 0, while guessing that metals alone are wetted gets 50. No nitride, silica or passivated face was among these. The search can miss a form's lowest cluster, and the slab, its mesh or a sheet's cell can be too small. A search of twice the effort from another seed, on 25 random pairs whose surface mostly stays intact, ended over 0.1 eV lower for 8 of 129 structures and as much higher for 1 (by at most 1.2 eV, or 11% of that one's binding against free atoms). It found 6 forms that the first hadn't, and missed 3. With a denser mesh (and a metal one layer thicker) or a wider sheet, the binding per atom of 12 clusters of four against free atoms moved by at most 0.09 eV (2%). Heaped less flat moved by at most 0.11 eV (10% of its mean size), but for one case whose new search missed the lowest heap, by 2.0 eV."], "members": [{"member": "3 atoms", "note": "Its own record lists doubts.", "r²SCAN+rVV10": -0.34, "RPBE": -0.55}, {"member": "4 atoms", "note": "Its own record lists doubts.", "r²SCAN+rVV10": -0.52, "RPBE": -0.68}, {"member": "5 atoms", "note": "Its own record lists doubts.", "r²SCAN+rVV10": -0.57}, {"member": "6 atoms", "note": "Its flat form's atoms differ in height by 0.9 Å, so that form isn't a level layer. Its own record lists doubts.", "r²SCAN+rVV10": -0.52}], "agreement": {"margin": 0.04, "RPBE against r²SCAN+rVV10": {"on_each_member's_sign": {"agree": 2, "disagree": 0}, "on_each_pair's_order": {"agree": 1, "disagree": 0}, "mean_difference": -0.185, "mean_absolute_difference_as_percent_of_the_mean_size": 43.0, "mean_absolute_difference_in_changes_between_members_as_percent_of_their_mean_size": 27.8}}}, {"quantity": "heaped less flat, for the whole cluster (positive if flat is lower), in eV", "methods_and_checks": ["Slab DFT in our DFT code, on the lowest flat and heaped clusters that a search with learned potentials and DFT found. Each semilocal method relaxed those, and any hybrid's or VASP's values are single points. A positive binding is a gain. One that breaks or much stretches a bond of the slab counts as reacted, and is used only where no other was found, or where most clusters react. A cluster is heaped if an atom sits on top of others, or stands over 1.2 Å above one and clearly further from the slab, so an upright one counts. Any other is called flat, and can be tilted, puckered or even three-dimensional. Either may be a saddle. This method missed our own marks against measurements. In r²SCAN+rVV10, dimers' binding on metals had a median error of 47% (0.09 eV; always guessing the measured median gives 34%), too strong in 6 of 14, with the right sign in 10 of 11 changes over 0.1 eV. Lone atoms' binding, nearly all on metals, had a median error of 26% (0.53 eV; always guessing the measured median gives 15%), too strong in 21 of 26, with the right sign in 48 of 62 changes over 0.1 eV. Whether the flat cluster of six is the lower gave the observed wetting in 50 of 59 pairs, and wrongly said 'wets' in 9 and 'does not wet' in 0, while guessing that metals alone are wetted gets 50. No nitride, silica or passivated face was among these. The search can miss a form's lowest cluster, and the slab, its mesh or a sheet's cell can be too small. A search of twice the effort from another seed, on 25 random pairs whose surface mostly stays intact, ended over 0.1 eV lower for 8 of 129 structures and as much higher for 1 (by at most 1.2 eV, or 11% of that one's binding against free atoms). It found 6 forms that the first hadn't, and missed 3. With a denser mesh (and a metal one layer thicker) or a wider sheet, the binding per atom of 12 clusters of four against free atoms moved by at most 0.09 eV (2%). Heaped less flat moved by at most 0.11 eV (10% of its mean size), but for one case whose new search missed the lowest heap, by 2.0 eV."], "members": [{"member": "4 atoms", "note": "Its own record lists doubts.", "r²SCAN+rVV10": 3.46, "RPBE": 2.56}, {"member": "6 atoms", "note": "Its flat form's atoms differ in height by 0.9 Å, so that form isn't a level layer. Its own record lists doubts.", "r²SCAN+rVV10": 0.85}]}, {"quantity": "binding of the last atom, against a lone adatom, in eV", "methods_and_checks": ["Slab DFT in our DFT code, on the lowest flat and heaped clusters that a search with learned potentials and DFT found. Each semilocal method relaxed those, and any hybrid's or VASP's values are single points. A positive binding is a gain. One that breaks or much stretches a bond of the slab counts as reacted, and is used only where no other was found, or where most clusters react. A cluster is heaped if an atom sits on top of others, or stands over 1.2 Å above one and clearly further from the slab, so an upright one counts. Any other is called flat, and can be tilted, puckered or even three-dimensional. Either may be a saddle. This method missed our own marks against measurements. In r²SCAN+rVV10, dimers' binding on metals had a median error of 47% (0.09 eV; always guessing the measured median gives 34%), too strong in 6 of 14, with the right sign in 10 of 11 changes over 0.1 eV. Lone atoms' binding, nearly all on metals, had a median error of 26% (0.53 eV; always guessing the measured median gives 15%), too strong in 21 of 26, with the right sign in 48 of 62 changes over 0.1 eV. Whether the flat cluster of six is the lower gave the observed wetting in 50 of 59 pairs, and wrongly said 'wets' in 9 and 'does not wet' in 0, while guessing that metals alone are wetted gets 50. No nitride, silica or passivated face was among these. The search can miss a form's lowest cluster, and the slab, its mesh or a sheet's cell can be too small. A search of twice the effort from another seed, on 25 random pairs whose surface mostly stays intact, ended over 0.1 eV lower for 8 of 129 structures and as much higher for 1 (by at most 1.2 eV, or 11% of that one's binding against free atoms). It found 6 forms that the first hadn't, and missed 3. With a denser mesh (and a metal one layer thicker) or a wider sheet, the binding per atom of 12 clusters of four against free atoms moved by at most 0.09 eV (2%). Heaped less flat moved by at most 0.11 eV (10% of its mean size), but for one case whose new search missed the lowest heap, by 2.0 eV."], "members": [{"member": "4 atoms", "note": "Its own record lists doubts.", "r²SCAN+rVV10": 0.06, "RPBE": 0.01}, {"member": "5 atoms", "note": "Its own record lists doubts.", "r²SCAN+rVV10": -0.22}, {"member": "6 atoms", "note": "Its flat form's atoms differ in height by 0.9 Å, so that form isn't a level layer. Its own record lists doubts.", "r²SCAN+rVV10": -0.73}], "agreement": {"margin": 0.05}}]}